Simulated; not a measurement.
{"formula": "Ba5Al2S8", "space_group": "Cmce", "property": "effective masses", "method": {"name": "r²SCAN+rVV10 without spin–orbit coupling or phonons, as the bare bands' conductivity masses, averaged over each edge's carriers at 300 K", "program": "The DFT code and BoltzTraP2 26.3.1", "known_error": "In our tests against HSE06 with spin–orbit coupling, r²SCAN's mean masses were 8% off for the electrons of 12 semiconductors and 13% off for the holes of nine, which were mostly too light."}, "notes": ["A carrier's mass is the harmonic mean over directions.", "The distance to the next band is the least at one k-point, among the states within 0.1 eV of the edge.", "Coordinates of k are in the reciprocal axes of the conventional cell.", "The remaining notes are on the crystal's structure and ground state.", "The gap in r²SCAN+rVV10 is typically 20 to 30% too narrow, by our tests."], "structure": {"cell": {"a": 22.409, "b": 12.087, "c": 11.847}, "sites": [["Ba", "8e", 0.25, 0.2439, 0.25], ["Ba", "16g", 0.0978, 0.1599, 0.5057], ["Ba", "16g", 0.1018, 0.007, 0.8428], ["Al", "8d", 0.2504, 0, 0], ["Al", "8f", 0, 0.1863, 0.2322], ["S", "8f", 0, 0.0305, 0.346], ["S", "8f", 0, 0.1455, 0.042], ["S", "16g", 0.0914, 0.2461, 0.7578], ["S", "16g", 0.1877, 0.0005, 0.648], ["S", "16g", 0.1891, 0.1474, 0.0042]], "relaxed_in": "r²SCAN+rVV10", "starting_structure": "a guess, made by putting other elements into another crystal's structure, and relaxing or resizing it with learned potentials"}, "values": {"electron_mass_mₑ": 0.99, "electron_masses_by_direction_mₑ": {"along b": 0.76, "along c": 1.0, "along a": 1.3}, "electron_density_of_states_mass_mₑ": 0.95, "effective_density_of_conduction_states_at_300_K_per_cm3": 2.3e+19, "conduction_bottom_at": "zone-boundary point k = (1, 0, 0)", "distance_to_the_next_conduction_band_eV": 0.18, "hole_mass_mₑ": 2.2, "hole_masses_by_direction_mₑ": {"along c": 0.87, "along a": 5.0, "along b": 24}, "hole_density_of_states_mass_mₑ": 3.2, "effective_density_of_valence_states_at_300_K_per_cm3": 1.4e+20, "valence_top_at": "zone-boundary point k = (1, 0, 0)", "distance_to_the_next_valence_band_eV": 0.0}, "ground_state": {"method": "r²SCAN+rVV10", "program": "dft", "energy_above_hull_meV_per_atom": 0, "magnetic_order": "none"}, "run_times": {"this_property": ["r²SCAN+rVV10 single point with band energies, 6 runs (60 atoms, 6 k-points): from 25 s (bands at 12 k-points) to 13 min (bands at 320 k-points) on 16 vCPUs (Intel Xeon), summing to 34 min.", "BoltzTraP2, band interpolation and Boltzmann transport (60 atoms, 15 bands, 329 irreducible k-points): 5 s on 4 vCPUs (AMD EPYC).", "Together these used 9.1 vCPU-hours."]}}